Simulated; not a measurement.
{"formula": "Ag3Te2", "space_group": "P4mm", "property": "plasma frequency and Fermi velocity", "method": {"name": "r²SCAN+rVV10", "program": "The DFT code and BoltzTraP2 26.3.1", "known_error": "In our tests on 28 metals, its plasma frequencies missed the measured ones by 13% in the median and were mostly too high, most of all in the magnets Fe and FeSn, at 1.7 and 2.6 times the measured."}, "notes": ["BoltzTraP2 interpolated the bands from 168 irreducible k-points. The sums over the Fermi surface are at 300 K, without spin–orbit coupling. The plasma frequency is Drude's, unscreened. All electrons are taken to have one mean free path λ, which isn't calculated. Correlations that make electrons heavier are left out."], "structure": {"cell": {"a": 4.293, "c": 6.618}, "sites": [["Ag", "1a", 0, 0, 0], ["Ag", "2c", 0.5, 0, 0.3033], ["Te", "1a", 0, 0, 0.5741], ["Te", "1b", 0.5, 0.5, -0.0081]], "relaxed_in": "r²SCAN+rVV10", "starting_structure": "a guess, made by putting other elements into another crystal's structure, and relaxing or resizing it with learned potentials"}, "values": {"plasma_frequency_eV": 3.42, "rms_fermi_velocity_1e5_m_per_s": 5.11, "resistivity_times_mean_free_path_1e-16_ohm_m2": 23.0, "lowest_plasma_frequency_eV": 2.81, "highest_plasma_frequency_eV": 3.69, "resistivity_times_mean_free_path_along_best_axis_1e-16_ohm_m2": 20.8, "resistivity_times_mean_free_path_along_worst_axis_1e-16_ohm_m2": 29.4}, "ground_state": {"method": "r²SCAN+rVV10", "program": "dft", "energy_above_hull_meV_per_atom": 40, "magnetic_order": "none"}, "notes_on_the_results": {"notes": ["The plasma frequency is 3.69 eV in the ab plane and 2.81 along c, with a root mean square of 3.42. On their own k-mesh, these sums have 0.42 states per eV and atom at the Fermi level.", "The resistivity times λ is 20.8 × 10⁻¹⁶ Ω m² in the ab plane and 29.4 along c, with a harmonic mean of 23.0."]}, "run_times": {"this_property": ["r²SCAN+rVV10 single point with band energies, 2 runs (5 atoms, 384 k-points): 28 s (bands at 72 k-points) and 28 s (bands at 168 k-points) on 4 vCPUs (Intel Xeon).", "r²SCAN+rVV10 single point with band energies (5 atoms, 384 k-points, bands at 320 k-points): 32 s on 16 vCPUs (Intel Xeon).", "BoltzTraP2, band interpolation and Boltzmann transport, 2 runs (5 atoms): 5 s (5 bands, 72 irreducible k-points) and 5 s (4 bands, 168 irreducible k-points) on 4 vCPUs (AMD EPYC).", "Together these used 13 vCPU-minutes."]}}